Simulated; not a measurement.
{"material": "Pm-3m SrTiO₃(110) on P4₂/mnm PbO₂(100)", "family": "junctions of semiconductors and insulators", "design": {"substrate": "PbO2", "film": "SrTiO3", "fit": 1}, "method": "Our DFT code. r²SCAN+rVV10 with PAW at 480 eV and a dipole correction, on two stoichiometric slabs that meet at one interface, in vacuum. A metal's slab is about 12 Å thick, and another's about 18 to 22 Å, or less in the densest crystals. The learned potential PET-MAD, with D3, thins the strained film, relaxes each slab's far face, and searches the placings of a few stored endings. It moves a magnetic metal, and some other magnets, only as a whole, and those thin as a usual metal does. For up to three pairs of endings, DFT then relaxes up to 6 Å on each side of the interface, with the rest of the film rigid, and the same atoms of each slab alone. The values are those of the pair with the highest work of separation less the cost of its two cuts, which is the potential's less what the bare slabs gain in DFT. Band edges are the unstrained bulk crystals' in HSE06, plus spin–orbit shifts from r²SCAN in VASP where an element is as heavy as Cu (in a magnet, only with Se, Br, Te or I). They are lined up by the atoms' potentials in each slab's middle, and followed to the interface along any field there. Where a metal's carriers enter r²SCAN's own bands, they are read just behind the relaxed atoms. The crystals were relaxed once beforehand in VASP's r²SCAN+rVV10, and PET-MAD ranked their faces.", "check_against_measurements": {"summary": "The valence offsets were compared with published measurements on 103 pairs, whatever face was measured, and the conduction offsets on 40, many of them derived from measured gaps. They were 0.91 and 0.93 eV off (root mean square). Half of the valence offsets were within 0.38 eV, but 19 missed by over 1 eV, and the worst by 3.9 eV. Sorted afterwards, those with a face that is said to be made neutral by a partly filled plane, or with a warning of a field, did no better than predicting no change, and those with a gap of over 6 eV were about 1.2 eV off. The work and the dipole are unchecked. About a fifth of the library was added after this comparison: most of its magnets, ordered alloys and semimetals, every crystal of over 24 atoms, and those with Pr, Nd or a noble gas.", "properties": {"valence offset": {"bar": "missed, with a mean error in a change of 0.92 eV, against a bar of 0.35 and 1.76 for predicting no change", "least_change_taken_as_resolved": "0.95 eV"}, "conduction offset": {"bar": "missed, with a mean error in a change of 0.70 eV, against a bar of 0.35 and 1.42 for predicting no change", "least_change_taken_as_resolved": "0.95 eV"}}}, "no_result": "PbO₂ has no gap in HSE06 with spin–orbit coupling.", "run_times": ["r²SCAN+rVV10 potentials and edges of a bulk crystal in our DFT code, 2 runs (5 to 6 atoms): 4 to 19 s each on 16 vCPUs (AMD EPYC, Intel Xeon).", "HSE06 band edges of a bulk crystal in our DFT code, 2 runs (5 to 6 atoms): 5 to 9 s each on 16 vCPUs (AMD EPYC, Intel Xeon).", "structure search with the learned potential PET-MAD and D3 (213 atoms): 847 s on 16 vCPUs (AMD EPYC)."]}